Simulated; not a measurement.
{"material": "Fd-3m Si(100) on P-3m1 CaMg₂Sb₂(0001)", "family": "junctions of semiconductors and insulators", "design": {"substrate": "CaMg2Sb2", "film": "Si", "fit": 1}, "method": "One abrupt interface between two stoichiometric slabs in vacuum, at 0 K, with the film strained to the substrate. Indices are on the axes of each space group's standard setting. Each crystal was relaxed beforehand in r²SCAN+rVV10 in VASP. The learned potential PET-MAD ranked its faces and endings, and with D3 chose the arrangement, and but for magnetic metals and some other magnets set the film's thinning and inner displacements and each slab's far face, which DFT holds as they are. r²SCAN+rVV10 in our DFT code (PAW, 480 eV, dipole correction) relaxed up to 6 Å on each side of the interface, and the same atoms of each slab alone, for up to three pairs of endings. The values are those of the pair with the highest work of separation less the cost of its two cuts, which is the potential's less what the bare slabs gain in DFT. Band edges are those of the unstrained bulk crystals in HSE06, plus any spin–orbit shift from r²SCAN in VASP, lined up by the atoms' potentials in each slab's middle, and followed to the interface along any field there.", "check_against_measurements": {"summary": "The valence offsets were compared with published measurements on 103 pairs, whatever face was measured, and the conduction offsets on 40, many of them derived from measured gaps. They were 0.91 and 0.93 eV off (root mean square). Half of the valence offsets were within 0.38 eV, but 19 missed by over 1 eV, and the worst by 3.9 eV. Sorted afterwards, those with a face that is said to be made neutral by a partly filled plane, or with a warning of a field, did no better than predicting no change, and those with a gap of over 6 eV were about 1.2 eV off. The work and the dipole are unchecked. About a fifth of the library was added after this comparison: most of its magnets, ordered alloys and semimetals, every crystal of over 24 atoms, and those with Pr, Nd or a noble gas.", "properties": {"valence offset": {"bar": "missed, with a mean error in a change of 0.92 eV, against a bar of 0.35 and 1.76 for predicting no change", "least_change_taken_as_resolved": "0.95 eV"}, "conduction offset": {"bar": "missed, with a mean error in a change of 0.70 eV, against a bar of 0.35 and 1.42 for predicting no change", "least_change_taken_as_resolved": "0.95 eV"}}}, "known_limit": "Our DFT code often warns that a k-mesh, which is shifted off Γ, lacks the crystal's symmetry. For 107 bulk crystals with that warning, the HSE06 gaps were within 0.1 eV of VASP's. Its effect on the slabs is untested.", "warnings": ["Nothing tests how far the two crystals would react in time, or whether this interface could be grown. Other faces, endings or oxygen contents can give very different values."], "caution": "Some of these results are doubtful; see the notes after them.", "substrate": {"formula": "CaMg2Sb2", "space_group": "P-3m1", "lattice_lengths_A": [4.652, 4.652, 7.538], "face": "(0001)", "cells_in_the_ending": 1, "outer_planes_before_relaxing": "Mg, Sb at 0.9 Å, Ca at 2.8 Å", "on_the_relaxed_bare_face": "each element's outermost atom lies at a depth of 0.0 Å for Mg, 0.6 Å for Sb and 2.6 Å for Ca", "hse06_gap_eV": 1.17, "r2scan_rvv10_gap_without_spin_orbit_coupling_eV": 1.15, "spin_orbit_coupling_included": true, "bare_ionisation_energy_eV": 3.88, "bare_electron_affinity_eV": 2.7}, "film": {"formula": "Si", "space_group": "Fd-3m", "lattice_lengths_A": [5.431, 5.431, 5.431], "face": "(100)", "cells_in_the_ending": 1, "outer_planes_before_relaxing": "Si, Si at 1.4 Å, Si at 2.7 Å", "note": "The lattice lengths are the unstrained crystal's, and the bare levels the strained film's.", "hse06_gap_eV": 1.12, "r2scan_rvv10_gap_without_spin_orbit_coupling_eV": 0.72, "spin_orbit_coupling_included": false, "bare_ionisation_energy_eV": 5.18, "bare_electron_affinity_eV": 4.07}, "fit": "6 cells of Si(100) on 5 of CaMg₂Sb₂(0001), with [01-1] along [1-100], in 93.7 Å² and 189 atoms; the film is strained by +4.9% and +0.9% in the plane and −2.5% along its normal", "values": {"valence_offset_eV": 0.0, "conduction_offset_eV": -0.06, "work_of_separation_J_per_m2": 0.97, "shortest_distance_across_A": 2.59, "interface_dipole_eV": 1.31, "alignment": "between types I and II, as the two valence edges are nearly level"}, "standard_errors": {}, "definitions": {"valence_offset_eV": "The film's valence edge less the substrate's.", "conduction_offset_eV": "The film's conduction edge less the substrate's.", "work_of_separation_J_per_m2": "The energy to part the interface into two relaxed slabs, with the film still strained.", "shortest_distance_across_A": "The shortest distance between an atom of the substrate and one of the film.", "interface_dipole_eV": "How far joining raises the film's levels against the substrate's, from where a common vacuum level puts them."}, "search": ["the learned potential PET-MAD, with D3's dispersion, relaxed 32 placings, and has a work of separation of 1.07 J/m² for this one", "CaMg₂Sb₂ ends, before relaxing and in one cell of its face, in Mg, Sb at 0.9 Å, Ca at 2.8 Å", "Si ends, before relaxing and in one cell of its face, in Si, Si at 1.4 Å, Si at 2.7 Å", "the far face of Si, away from the interface, is capped with hydrogen, which the count of atoms includes"], "other_endings": [], "bonding": "shortest distance across 2.59 Å (Si–Mg, the film's atom first); contacts within 1.17 times their covalent radii and 0.7 Å of both atoms' shortest: Si–Mg 6.4 per nm² at 2.59–2.93 Å, Si–Sb 4.3 per nm² at 2.63–2.69 Å", "structure": {"cell_A": [[0.0, 8.057, 0.0], [-11.63, -4.029, 0.0], [0.0, 0.0, 57.6]], "symbols": "Mg Sb Ca Sb Mg Mg Sb Ca Sb Mg Mg Sb Ca Sb Mg Mg Sb Ca Sb Mg Mg Sb Ca Sb Mg Mg Sb Ca Sb Mg Mg Sb Ca Sb Mg Mg Sb Ca Sb Mg Mg Sb Ca Sb Mg Mg Sb Ca Sb Mg Mg Sb Ca Sb Mg Mg Sb Ca Sb Mg Mg Sb Ca Sb Mg Mg Sb Ca Sb Mg Mg Sb Ca Sb Mg Si Si Si Si Si Si Si Si Si Si Si Si Si Si Si Si Si H H Si Si Si Si Si Si Si Si Si Si Si Si Si Si Si Si Si H H Si Si Si Si Si Si Si Si Si Si Si Si Si Si Si Si Si H H Si Si Si Si Si Si Si Si Si Si Si Si Si Si Si Si Si H H Si Si Si Si Si Si Si Si Si Si Si Si Si Si Si Si Si H H Si Si Si Si Si Si Si Si Si Si Si Si Si Si Si Si Si H H", "substrate_atoms": 75, "positions_from_the_learned_potential_A": [[-6.98, 1.35, 6.56], [-9.3, 2.69, 7.15], [-9.3, 0.0, 9.11], [-6.98, 1.34, 10.94], [-9.3, 2.69, 11.86], [-6.98, 1.34, 13.84], [-9.3, 2.69, 14.77], [-9.3, 0.0, 16.62], [-6.98, 1.34, 18.47], [-9.3, 2.69, 19.4], [-6.98, 1.34, 21.38], [-9.32, 2.69, 22.32], [-9.3, -0.11, 24.09], [-6.98, 1.36, 25.38], [-9.19, 2.57, 26.52], [-2.33, 1.35, 6.56], [-4.65, 2.69, 7.15], [-4.65, 0.0, 9.11], [-2.33, 1.34, 10.94], [-4.65, 2.69, 11.86], [-2.33, 1.34, 13.84], [-4.65, 2.69, 14.77], [-4.65, 0.0, 16.62], [-2.33, 1.34, 18.47], [-4.65, 2.69, 19.4], [-2.33, 1.34, 21.38], [-4.64, 2.69, 22.32], [-4.66, -0.11, 24.09], [-2.21, 1.3, 25.95], [-4.78, 2.58, 26.51], [-4.65, 5.38, 6.56], [-6.98, -1.34, 7.15], [-6.97, 4.03, 9.11], [-4.65, 5.37, 10.94], [-6.98, -1.34, 11.86], [-4.65, 5.37, 13.84], [-6.98, -1.34, 14.77], [-6.98, 4.03, 16.62], [-4.65, 5.37, 18.47], [-6.98, -1.34, 19.4], [-4.65, 5.37, 21.38], [-6.98, -1.35, 22.26], [-6.98, 4.18, 24.11], [-4.76, 5.42, 26.25], [-6.98, 0.36, 27.89], [-9.31, -2.68, 6.56], [-0.0, 2.69, 7.15], [-11.63, -4.03, 9.11], [-9.3, -2.69, 10.94], [0.0, 2.69, 11.86], [-9.3, -2.69, 13.84], [0.0, 2.69, 14.77], [0.0, 0.0, 16.62], [-9.3, -2.69, 18.47], [0.0, 2.69, 19.4], [-9.3, -2.69, 21.38], [-0.01, 2.68, 22.35], [-11.58, 4.02, 24.15], [-9.22, -2.64, 26.25], [-11.61, -1.34, 27.03], [-0.0, 5.38, 6.56], [-2.33, 6.72, 7.15], [-2.32, 4.03, 9.11], [-11.63, 1.34, 10.94], [-2.33, 6.71, 11.86], [-11.63, 1.34, 13.84], [-2.33, 6.71, 14.77], [-2.33, 4.03, 16.62], [-11.63, 1.34, 18.47], [-2.33, 6.71, 19.4], [-11.63, 1.34, 21.38], [-2.32, 6.71, 22.35], [-2.37, 4.02, 24.14], [-0.13, 5.33, 25.96], [-2.37, 6.71, 27.03], [-5.04, 5.74, 49.73], [-3.1, 5.45, 48.43], [-3.1, 3.44, 47.13], [-5.04, 3.45, 45.78], [-5.05, 5.47, 44.49], [-3.11, 5.47, 43.14], [-3.11, 3.46, 41.84], [-5.05, 3.46, 40.49], [-5.05, 5.47, 39.19], [-3.11, 5.47, 37.84], [-3.11, 3.46, 36.55], [-5.05, 3.46, 35.2], [-5.05, 5.47, 33.9], [-3.09, 5.47, 32.58], [-3.07, 3.55, 31.19], [-5.08, 3.51, 29.97], [-5.75, 5.46, 28.65], [-5.05, -0.87, 50.06], [-5.04, 5.05, 51.04], [-5.04, 1.71, 49.73], [-3.1, 1.42, 48.43], [-3.1, -0.59, 47.13], [-5.04, -0.57, 45.78], [-5.05, 1.44, 44.49], [-3.11, 1.44, 43.14], [-3.11, -0.57, 41.84], [-5.05, -0.57, 40.49], [-5.05, 1.44, 39.19], [-3.11, 1.44, 37.84], [-3.11, -0.57, 36.55], [-5.05, -0.57, 35.2], [-5.05, 1.44, 33.9], [-3.09, 1.45, 32.47], [-3.09, -0.67, 31.21], [-5.1, -0.62, 29.94], [-4.54, 1.48, 28.86], [-5.05, 3.16, 50.06], [-5.04, 1.02, 51.04], [-8.92, -2.31, 49.73], [-6.98, 5.45, 48.43], [-6.98, 3.44, 47.13], [-8.92, 3.45, 45.78], [-8.92, -2.59, 44.49], [-6.98, 5.47, 43.14], [-6.98, 3.46, 41.84], [-8.92, 3.46, 40.49], [-8.92, -2.59, 39.19], [-6.98, 5.47, 37.84], [-6.98, 3.46, 36.55], [-8.92, 3.46, 35.2], [-8.92, -2.59, 33.9], [-6.98, 5.47, 32.57], [-6.98, 3.43, 31.34], [-8.89, 3.51, 29.97], [-8.23, -2.59, 28.66], [-8.92, -0.87, 50.06], [-8.91, -3.0, 51.04], [-8.92, 1.71, 49.73], [-6.98, 1.42, 48.43], [-6.98, -0.59, 47.13], [-8.92, -0.57, 45.78], [-8.92, 1.44, 44.49], [-6.98, 1.44, 43.14], [-6.98, -0.57, 41.84], [-8.92, -0.57, 40.49], [-8.92, 1.44, 39.19], [-6.98, 1.44, 37.84], [-6.98, -0.57, 36.55], [-8.92, -0.57, 35.2], [-8.92, 1.44, 33.9], [-6.98, 1.45, 32.61], [-6.98, -0.54, 31.34], [-8.87, -0.62, 29.94], [-9.42, 1.48, 28.87], [-8.92, 3.16, 50.06], [-8.91, 1.02, 51.04], [-1.16, 1.71, 49.73], [-10.85, -2.61, 48.43], [-10.86, 3.44, 47.13], [-1.17, 7.48, 45.78], [-1.17, 1.44, 44.49], [-10.86, -2.59, 43.14], [-10.86, 3.46, 41.84], [-1.17, 7.48, 40.49], [-1.17, 1.44, 39.19], [-10.86, -2.59, 37.84], [-10.86, 3.46, 36.55], [-1.17, 7.48, 35.2], [-1.17, 1.44, 33.9], [-10.88, -2.59, 32.58], [-10.9, 3.55, 31.2], [-1.21, 7.47, 29.74], [-2.11, 1.4, 28.64], [-1.17, 3.16, 50.06], [-1.16, 1.02, 51.04], [-1.16, 5.74, 49.73], [-10.85, 1.42, 48.43], [-10.86, -0.59, 47.13], [-1.17, 3.45, 45.78], [-1.17, 5.47, 44.49], [-10.86, 1.44, 43.14], [-10.86, -0.57, 41.84], [-1.17, 3.46, 40.49], [-1.17, 5.47, 39.19], [-10.86, 1.44, 37.84], [-10.86, -0.57, 36.55], [-1.17, 3.46, 35.2], [-1.17, 5.47, 33.9], [-10.88, 1.45, 32.47], [-10.88, -0.66, 31.21], [-1.13, 3.45, 29.74], [-0.22, 5.43, 28.65], [-1.17, 7.19, 50.06], [-1.16, 5.05, 51.04]], "relaxed_positions_A": [[-6.98, 1.35, 6.56], [-9.3, 2.69, 7.15], [-9.3, 0.0, 9.11], [-6.98, 1.34, 10.94], [-9.3, 2.69, 11.86], [-6.98, 1.34, 13.84], [-9.3, 2.69, 14.77], [-9.3, 0.0, 16.62], [-6.98, 1.34, 18.47], [-9.3, 2.69, 19.4], [-6.98, 1.34, 21.38], [-9.33, 2.7, 22.3], [-9.32, -0.09, 24.12], [-6.98, 1.41, 25.32], [-9.17, 2.58, 26.57], [-2.33, 1.35, 6.56], [-4.65, 2.69, 7.15], [-4.65, 0.0, 9.11], [-2.33, 1.34, 10.94], [-4.65, 2.69, 11.86], [-2.33, 1.34, 13.84], [-4.65, 2.69, 14.77], [-4.65, 0.0, 16.62], [-2.33, 1.34, 18.47], [-4.65, 2.69, 19.4], [-2.33, 1.34, 21.38], [-4.63, 2.7, 22.3], [-4.64, -0.09, 24.12], [-2.18, 1.37, 26.0], [-4.79, 2.58, 26.57], [-4.65, 5.38, 6.56], [-6.98, -1.34, 7.15], [-6.97, 4.03, 9.11], [-4.65, 5.37, 10.94], [-6.98, -1.34, 11.86], [-4.65, 5.37, 13.84], [-6.98, -1.34, 14.77], [-6.98, 4.03, 16.62], [-4.65, 5.37, 18.47], [-6.98, -1.34, 19.4], [-4.65, 5.37, 21.38], [-6.98, -1.34, 22.25], [-6.97, 4.2, 24.11], [-4.76, 5.44, 26.25], [-6.98, 0.18, 27.76], [-9.31, -2.68, 6.56], [-0.0, 2.69, 7.15], [-11.63, -4.03, 9.11], [-9.3, -2.69, 10.94], [0.0, 2.69, 11.86], [-9.3, -2.69, 13.84], [0.0, 2.69, 14.77], [0.0, 0.0, 16.62], [-9.3, -2.69, 18.47], [0.0, 2.69, 19.4], [-9.3, -2.69, 21.38], [-0.01, 2.68, 22.34], [-11.58, 4.04, 24.19], [-9.18, -2.62, 26.24], [-11.53, -1.29, 27.13], [-0.0, 5.38, 6.56], [-2.33, 6.72, 7.15], [-2.32, 4.03, 9.11], [-11.63, 1.34, 10.94], [-2.33, 6.71, 11.86], [-11.63, 1.34, 13.84], [-2.33, 6.71, 14.77], [-2.33, 4.03, 16.62], [-11.63, 1.34, 18.47], [-2.33, 6.71, 19.4], [-11.63, 1.34, 21.38], [-2.31, 6.71, 22.34], [-2.37, 4.04, 24.19], [-0.15, 5.4, 25.99], [-2.41, 6.77, 27.13], [-5.04, 5.71, 49.77], [-3.11, 5.42, 48.47], [-3.11, 3.41, 47.17], [-5.05, 3.43, 45.82], [-5.05, 5.44, 44.53], [-3.11, 5.44, 43.18], [-3.11, 3.43, 41.88], [-5.05, 3.43, 40.53], [-5.05, 5.44, 39.23], [-3.11, 5.44, 37.88], [-3.11, 3.43, 36.59], [-5.05, 3.43, 35.24], [-5.05, 5.44, 33.94], [-3.09, 5.44, 32.61], [-3.04, 3.51, 31.21], [-5.07, 3.44, 29.97], [-5.75, 5.43, 28.69], [-5.05, -0.9, 50.1], [-5.04, 5.02, 51.08], [-5.04, 1.69, 49.77], [-3.11, 1.39, 48.47], [-3.11, -0.62, 47.17], [-5.05, -0.6, 45.82], [-5.05, 1.41, 44.53], [-3.11, 1.41, 43.18], [-3.11, -0.6, 41.88], [-5.05, -0.6, 40.53], [-5.05, 1.41, 39.23], [-3.11, 1.41, 37.88], [-3.11, -0.6, 36.59], [-5.05, -0.6, 35.24], [-5.05, 1.41, 33.94], [-3.1, 1.42, 32.52], [-3.09, -0.68, 31.26], [-5.08, -0.66, 29.96], [-4.58, 1.38, 28.86], [-5.05, 3.13, 50.1], [-5.04, 1.0, 51.08], [-8.92, -2.34, 49.77], [-6.98, 5.42, 48.47], [-6.98, 3.41, 47.17], [-8.92, 3.43, 45.82], [-8.93, -2.62, 44.53], [-6.99, 5.44, 43.18], [-6.99, 3.43, 41.88], [-8.93, 3.43, 40.53], [-8.93, -2.62, 39.23], [-6.99, 5.44, 37.88], [-6.99, 3.43, 36.59], [-8.93, 3.43, 35.24], [-8.93, -2.62, 33.94], [-6.99, 5.43, 32.61], [-6.99, 3.39, 31.34], [-8.91, 3.44, 29.97], [-8.22, -2.63, 28.68], [-8.93, -0.9, 50.1], [-8.92, -3.03, 51.08], [-8.92, 1.69, 49.77], [-6.98, 1.39, 48.47], [-6.98, -0.62, 47.17], [-8.92, -0.6, 45.82], [-8.93, 1.41, 44.53], [-6.99, 1.41, 43.18], [-6.99, -0.6, 41.88], [-8.93, -0.6, 40.53], [-8.93, 1.41, 39.23], [-6.99, 1.41, 37.88], [-6.99, -0.6, 36.59], [-8.93, -0.6, 35.24], [-8.93, 1.41, 33.94], [-6.99, 1.4, 32.63], [-6.99, -0.6, 31.35], [-8.89, -0.67, 29.96], [-9.39, 1.37, 28.85], [-8.93, 3.13, 50.1], [-8.92, 1.0, 51.08], [-1.17, 1.69, 49.77], [-10.86, -2.64, 48.47], [-10.86, 3.41, 47.17], [-1.17, 7.45, 45.82], [-1.17, 1.41, 44.53], [-10.87, -2.62, 43.18], [-10.87, 3.43, 41.88], [-1.17, 7.46, 40.53], [-1.17, 1.41, 39.23], [-10.87, -2.62, 37.88], [-10.87, 3.43, 36.59], [-1.17, 7.46, 35.24], [-1.17, 1.41, 33.94], [-10.89, -2.62, 32.61], [-10.93, 3.51, 31.21], [-1.25, 7.45, 29.73], [-2.16, 1.39, 28.68], [-1.17, 3.13, 50.1], [-1.16, 1.0, 51.08], [-1.17, 5.71, 49.77], [-10.86, 1.39, 48.47], [-10.86, -0.62, 47.17], [-1.17, 3.43, 45.82], [-1.17, 5.44, 44.53], [-10.87, 1.41, 43.18], [-10.87, -0.6, 41.88], [-1.17, 3.43, 40.53], [-1.17, 5.44, 39.23], [-10.87, 1.41, 37.88], [-10.87, -0.6, 36.59], [-1.17, 3.43, 35.24], [-1.17, 5.44, 33.94], [-10.88, 1.42, 32.52], [-10.88, -0.68, 31.26], [-1.09, 3.4, 29.72], [-0.19, 5.4, 28.68], [-1.17, 7.16, 50.1], [-1.16, 5.02, 51.08]], "largest_force_eV_per_A": 0.045}, "notes_on_the_results": {"warnings": ["Alone, the slab of Si has states deep in its gap, as a face that isn't fully reconstructed does. Its bare levels, the dipole and the work may therefore be far from a real surface's, and so may the line-up where the crystals hardly bond.", "The joined cell has next to no gap in r²SCAN, so the offsets depend on how the states there are filled.", "The joined cell has rearranged, moving an atom of Mg in CaMg₂Sb₂ by 1.7 Å, and another search could end elsewhere.", "The crystals have begun to react or mix, and the values include that. These atoms have lost at least half of their shortest bonds to their own crystal, and are bonded to the other: 1 Mg of CaMg₂Sb₂ (from Sb to Si)."]}, "run_times": ["structure search with the learned potential PET-MAD and D3 (189 atoms): 367 s on 16 vCPUs (AMD EPYC).", "r²SCAN+rVV10 potentials and edges of a bulk crystal in our DFT code, 2 runs (2 to 5 atoms): 5 to 6 s each on 16 vCPUs (Intel Xeon).", "HSE06 band edges of a bulk crystal in our DFT code, 2 runs (2 to 5 atoms): 6 to 7 s each on 16 vCPUs (AMD EPYC, Intel Xeon).", "r²SCAN+rVV10 relaxation of a slab in our DFT code, 3 runs (75 to 189 atoms): 44 to 451 s each on 16 vCPUs (Intel Xeon).", "r²SCAN+rVV10 single point of a slab in our DFT code, 3 runs (75 to 189 atoms): 26 to 306 s each on 16 vCPUs (AMD EPYC)."]}